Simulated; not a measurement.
{"formula": "Ca2PdF6", "space_group": "Cmce", "property": "effective masses", "method": {"name": "r²SCAN without spin–orbit coupling or phonons, as the bare bands' conductivity masses, averaged over each edge's carriers at 300 K", "program": "The DFT code and BoltzTraP2 26.3.1"}, "notes": ["A carrier's mass is the harmonic mean over directions.", "The distance to the next band is the least at one k-point, among the states within 0.1 eV of the edge.", "A density-of-states mass gives the effective density of states at 300 K, and can lie under the conductivity mass where a band isn't parabolic.", "Values are capped at 50 mₑ. A heavier mass is only rough, and the interpolation's noise can make it far too light.", "Coordinates of k are in the reciprocal axes of the conventional cell.", "The remaining notes are on the crystal's structure and ground state.", "In our tests on compounds of Rh, Ir, Pd, Pt or Au with oxygen or a halogen, the gap in r²SCAN was typically 30 to 50% narrower than HSE06's, which may itself be too wide."], "caution": "Some of these results are doubtful; see the notes after them.", "values": {"electron_mass_mₑ": 44, "electron_masses_by_direction_mₑ": {"along a": 27, "along c": "over 50", "along b": "over 50"}, "electron_density_of_states_mass_mₑ": 35, "effective_density_of_conduction_states_at_300_K_per_cm3": 5.2e+21, "conduction_bottom_at": "near k = (0, 0.52, 0.08)", "distance_to_the_next_conduction_band_eV": 0.0, "hole_mass_mₑ": "over 50", "hole_masses_by_direction_mₑ": {"along c": "over 50", "along b": "over 50", "along a": "over 50"}, "hole_density_of_states_mass_mₑ": 39, "effective_density_of_valence_states_at_300_K_per_cm3": 6.2e+21, "valence_top_at": "Γ", "distance_to_the_next_valence_band_eV": 0.0}, "structure": {"cell": {"a": 16.101, "b": 5.49, "c": 5.481}, "sites": [["Ca", "8d", 0.3332, 0, 0], ["Pd", "4a", 0, 0, 0], ["F", "8e", 0.25, 0.2357, 0.25], ["F", "16g", 0.0902, 0.1743, 0.8245]], "relaxed_in": "r²SCAN", "starting_structure": "a guess, made by putting other elements into another crystal's structure, and relaxing or resizing it with learned potentials"}, "ground_state": {"method": "r²SCAN", "program": "dft", "energy_above_hull_meV_per_atom": 10, "magnetic_order": "none"}, "notes_on_the_results": {"notes": ["Electrons, whose edge lies at a point near k = (0, 0.52, 0.08): 27.3 mₑ along a, 61 along c and 67 along b, with a harmonic mean of 44.1. Their density-of-states mass, with all bands and valleys, is 34.8 mₑ. At the edge's own wavevector, the next band lies 0.07 eV higher. Among the states within 0.1 eV of the edge, that vertical distance falls to zero.", "Holes, whose edge lies at Γ: 170 mₑ along c, 170 along b and 210 along a, with a harmonic mean of 180. Their density-of-states mass, with all bands and valleys, is 39.3 mₑ. At the edge's own wavevector, the next band lies 0.01 eV lower. Among the states within 0.1 eV of the edge, that vertical distance falls to zero.", "HSE06 puts the valence top at zone-boundary point k = (1, 0, 0), so the holes' masses may differ from these.", "The gap of these bands, 1.84 eV, is well under HSE06's with spin–orbit coupling, 3.74, so their edges may be other states than the real ones, or have other shapes.", "The interpolation failed our checks on a uniform k-mesh of 216 points, so these masses are from one of 576, with any finer points near the band edges."], "on_the_method": {"known_error": "We have no test on bands as narrow as its electrons' and holes', whose masses depend strongly on the functional, and whose real carriers often hop as small polarons."}}, "run_times": {"this_property": ["r²SCAN single point with band energies, 9 runs (18 atoms, 36 k-points): from 9 s (bands at 50 k-points) to 36 s (bands at 320 k-points) on 16 vCPUs (AMD EPYC), summing to 3.0 min.", "r²SCAN single point with band energies, 2 runs (18 atoms, 36 k-points): 9 s (bands at 1 k-point) and 13 s (bands at 2 k-points) on 4 vCPUs (AMD EPYC).", "BoltzTraP2, band interpolation and Boltzmann transport, 2 runs (18 atoms, 6 bands): 4 s (71 irreducible k-points) and 8 s (370 irreducible k-points) on 4 vCPUs (AMD EPYC).", "Together these used 51 vCPU-minutes."]}}